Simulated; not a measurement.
{"subject": "Segregation of Cl to the Σ9 (221)[1-10] symmetric tilt boundary of Cu (fcc)", "series": ["Guests at the Σ9 (221)[1-10] symmetric tilt boundary of Cu (fcc), in which the guest changes", "Cl at the grain boundaries of Cu (fcc), in which the boundary changes", "Cl at the Σ9 (221)[1-10] symmetric tilt boundary of fcc metals, in which the host changes"], "method": "Plane-wave PAW r²SCAN, at a cutoff of 450 eV, with no spin–orbit coupling, zero-point energy or entropy. The periodic cell has 160 sites and one guest for every 0.77 nm² of the boundary, 9.1 Å from its images. Its size is fixed, and its second boundary, whose atoms are held, is 12.2 Å away. The learned potential PET-MAD proposed forms at the boundary from 56 starts. r²SCAN relaxed 7 of those forms, mostly the likeliest to be lowest. The perfect crystal, in a cell of 108 sites, was searched likewise. The starts had the guest both on sites and in holes, and an atom that it replaces goes to the perfect crystal. A guest beside a vacancy wasn't tried, and a large one may lie lower there. Relaxations ran to 0.015 eV/Å, looser than the program's default, on 5 k-points with a Gaussian smearing of 0.25 eV. Each energy is a single point on 31 k-points, at a smearing of 0.15 eV, with a search for lower electronic states, extrapolated to no smearing. In those the program solves a few k-points and interpolates to the rest, which isn't its default, and the search's trials take a coarser mesh. The other cells' meshes are about as dense. The other methods are such single points on r²SCAN's lowest structures, scaled to their own volume of Cu: PBEsol (390 eV, lengths × 0.9964) and RPBE (390 eV, lengths × 1.0269). Neighbours are an element's atoms up to 1.25 times as far as its nearest. A segregation energy is a form's energy less that of the guest's lowest form in the perfect crystal, so a negative one means that the boundary binds it. Whether the guest would dissolve or precipitate isn't tested.", "known_errors": "In our tests on 14 cases in metals, twice the area moved the lowest segregation energy by 0.04 eV on average (6% of the mean size, and at most 0.20 eV), and the change in the work of separation by 0.05 eV on average (5% of the mean size, and at most 0.39 eV). Harder searches on other potentials found a form over 0.05 eV lower, in the bulk or at the boundary, in none of 40 random cases, and on the faces in 1 of 40.", "lab_check": "This sort missed its lab check, of segregation energies in metals. Differences between guests' enthalpies in one metal were off by 0.43 eV, or 139% of their measured size. The median of three of our higher-energy boundaries stood for a polycrystal. Ours is the lowest site's energy at 0 K, while a measurement is made hot, and averages over many sites.", "clean_boundary": {"method": "r²SCAN", "crystal": "fcc", "sigma": 9, "disorientation_deg": 38.94, "energy_J_m2": 0.876, "excess_volume_A": 0.25, "work_of_separation_J_m2": 2.66, "roomiest_hole_radius_A": 1.96, "roomiest_hole_radius_in_the_bulk_A": 1.79, "repeat_in_coincidence_cells": 1, "found_by": "A search of 1,177 trials on interatomic potentials, ranked by the learned PET-MAD, varied the grains' slide, the boundary's number of atoms and its repeat, at the crystal's composition. r²SCAN relaxed the lowest candidates, and this is the lowest of those that ended soundly, or the simplest that ties with it."}, "in_the_perfect_crystal": [{"form": "in place of Cu", "r²SCAN": {"site_without_the_guest": {"neighbours": "12 Cu at a mean 2.53 Å", "Voronoi_volume_A3": 11.4}, "guest_to_neighbours_A": {"Cu": [2.61, 2.61, 2.61, 2.61, 2.61, 2.61, 2.61, 2.61, 2.61, 2.61, 2.61, 2.62]}, "guest_Voronoi_volume_A3": 12.6, "largest_move_of_the_host_A": 0.09, "guest_Bader_charge_e": -0.61}}], "at_the_boundary": [{"form": "in place of Cu, 0.5 Å from the plane", "such_places_per_nm2": 10.43, "r²SCAN": {"site_without_the_guest": {"neighbours": "10 Cu at a mean 2.47 Å", "Voronoi_volume_A3": 11.7}, "guest_to_neighbours_A": {"Cu": [2.41, 2.42, 2.44, 2.5, 2.53, 2.6, 2.67, 2.73, 2.75, 2.78]}, "guest_Voronoi_volume_A3": 13.3, "largest_move_of_the_host_A": 0.17, "guest_Bader_charge_e": -0.63, "segregation_energy_eV": -0.78}}, {"form": "in place of Cu, 1.1 Å from the plane (the roomiest site)", "such_places_per_nm2": 10.43, "r²SCAN": {"site_without_the_guest": {"neighbours": "10 Cu at a mean 2.50 Å", "Voronoi_volume_A3": 12.4}, "guest_to_neighbours_A": {"Cu": [2.29, 2.43, 2.44, 2.62, 2.62, 2.74, 2.75, 2.82, 2.82, 2.84]}, "guest_Voronoi_volume_A3": 13.8, "largest_move_of_the_host_A": 0.13, "guest_Bader_charge_e": -0.59, "segregation_energy_eV": -0.72}}, {"form": "in place of Cu, 1.0 Å from the plane", "such_places_per_nm2": 10.43, "r²SCAN": {"site_without_the_guest": {"neighbours": "12 Cu at a mean 2.58 Å", "Voronoi_volume_A3": 12.1}, "guest_off_that_site_A": 0.79, "guest_to_neighbours_A": {"Cu": [2.4, 2.41, 2.42, 2.42, 2.46, 2.69, 2.72, 2.88]}, "guest_Voronoi_volume_A3": 14.0, "largest_move_of_the_host_A": 0.17, "guest_Bader_charge_e": -0.6, "segregation_energy_eV": -0.61}}, {"form": "in place of Cu, 2.2 Å from the plane", "such_places_per_nm2": 10.43, "r²SCAN": {"site_without_the_guest": {"neighbours": "11 Cu at a mean 2.52 Å", "Voronoi_volume_A3": 12.0}, "guest_off_that_site_A": 0.55, "guest_to_neighbours_A": {"Cu": [2.36, 2.36, 2.43, 2.43, 2.64, 2.64, 2.86, 2.87, 2.95]}, "guest_Voronoi_volume_A3": 13.6, "largest_move_of_the_host_A": 0.14, "guest_Bader_charge_e": -0.6, "segregation_energy_eV": -0.61}}, {"form": "near a site of Cu, whose atom it has pushed into a hole, 0.6 Å from the plane", "such_places_per_nm2": 10.43, "r²SCAN": {"site_without_the_guest": {"neighbours": "10 Cu at a mean 2.47 Å", "Voronoi_volume_A3": 11.7}, "guest_off_that_site_A": 0.68, "guest_to_neighbours_A": {"Cu": [2.23, 2.29, 2.3, 2.4, 2.66, 2.68]}, "guest_Voronoi_volume_A3": 13.3, "largest_move_of_the_host_but_for_the_pushed_atom_A": 0.4, "guest_Bader_charge_e": -0.6, "segregation_energy_eV": -0.1}}, {"form": "in place of Cu, 3.4 Å from the plane", "such_places_per_nm2": 10.43, "r²SCAN": {"site_without_the_guest": {"neighbours": "12 Cu at a mean 2.54 Å", "Voronoi_volume_A3": 11.5}, "guest_to_neighbours_A": {"Cu": [2.58, 2.59, 2.59, 2.59, 2.59, 2.59, 2.6, 2.6, 2.6, 2.74, 2.77, 2.78]}, "guest_Voronoi_volume_A3": 12.9, "largest_move_of_the_host_A": 0.2, "guest_Bader_charge_e": -0.6, "segregation_energy_eV": -0.08}}, {"form": "in place of Cu, 2.0 Å from the plane (the tightest site)", "such_places_per_nm2": 10.43, "r²SCAN": {"site_without_the_guest": {"neighbours": "12 Cu at a mean 2.52 Å", "Voronoi_volume_A3": 11.3}, "guest_off_that_site_A": 1.16, "guest_to_neighbours_A": {"Cu": [2.32, 2.37, 2.37, 2.57, 2.58, 2.63, 2.82, 2.82]}, "guest_Voronoi_volume_A3": 14.2, "largest_move_of_the_host_A": 1.03, "guest_Bader_charge_e": -0.62, "segregation_energy_eV": -0.07}}], "lowest_form": {"segregation_energy_eV": {"r²SCAN": -0.78, "PBEsol": -0.7, "RPBE": -0.64}, "agreement": "The methods agree on the sign. In r²SCAN, PBEsol and RPBE the boundary binds the guest. They span 0.14 eV, or 18% of the largest."}, "cohesion": {"method": "The cell is parted at the weakest cut that was found for the clean boundary (others may be as weak) by 13 Å of vacuum, with a dipole correction, and relaxed. The change in the work of separation is the guest's energy on the faces less that in its lowest form at the boundary (Rice and Wang's measure), so a positive one strengthens it and a negative one embrittles it. This is ideal brittle parting, with no plasticity, and it matters only as far as the guest gathers there. r²SCAN relaxed 4 of the potential's forms on the faces.", "lab_check": "This sort passed its lab check, of the sign of a guest's effect on cohesion in metals. Most of those measurements are loose, and the size of the change is unchecked.", "with_the_guest_in_its_lowest_form_on_or_just_under_either_face": {"form": "added, 1.9 Å beyond the outermost plane of a face", "r²SCAN": {"guest_to_neighbours_A": {"Cu": [2.24, 2.24]}, "largest_move_of_the_host_A": 0.13, "guest_Bader_charge_e": -0.56, "change_in_work_function_eV": 0.52, "segregation_energy_eV": -4.08}, "change_in_work_of_separation_eV_per_guest": {"r²SCAN": -3.31, "PBEsol": -3.14, "RPBE": -3.1}, "at_this_coverage": {"r²SCAN": {"J_m2": -0.69, "percent_of_the_clean_work": -26.0}}, "agreement": "The methods agree on the sign. In r²SCAN, PBEsol and RPBE it lowers the work of separation of the boundary. They span 0.21 eV, or 6% of the largest."}, "with_the_guest_left_where_that_cut_finds_it": {"form": "1.4 Å beyond the outermost plane of a face, with one Cu site left empty 2.1 Å away", "r²SCAN": {"site_without_the_guest": {"neighbours": "7 Cu at a mean 2.48 Å"}, "guest_off_that_site_A": 2.11, "guest_to_neighbours_A": {"Cu": [2.28, 2.28]}, "largest_move_of_the_host_A": 0.09, "guest_Bader_charge_e": -0.58, "change_in_work_function_eV": 0.29, "segregation_energy_eV": -3.66}, "change_in_work_of_separation_eV_per_guest": {"r²SCAN": -2.88, "PBEsol": -2.69, "RPBE": -2.69}, "at_this_coverage": {"r²SCAN": {"J_m2": -0.6, "percent_of_the_clean_work": -22.6}}, "agreement": "The methods agree on the sign. In r²SCAN, PBEsol and RPBE it lowers the work of this parting, which isn't the easiest. They span 0.19 eV, or 7% of the largest."}}, "structure": {"about": "The lowest form at the boundary, relaxed in r²SCAN, in Å, from the guest outwards. The boundary is normal to z.", "cell": [[5.057, 7.585, 0.0], [-5.057, 7.585, 0.0], [0.0, 0.0, 24.346]], "atoms": "Cl 0.00 0.00 0.00; Cu 0.02 1.93 1.44; Cu -1.31 -0.24 2.02; Cu 1.35 -0.24 2.01; Cu -1.28 -1.97 -0.85; Cu 1.35 -1.96 -0.84; Cu -2.59 0.15 -0.23; Cu 2.65 0.15 -0.23; Cu 0.03 -0.69 -2.64; Cu -1.26 1.45 -1.98; Cu 1.32 1.45 -1.97; Cu -2.54 1.91 1.39; Cu 0.02 -2.33 2.59; Cu 2.57 1.91 1.39; Cu -2.51 -0.67 -2.58; Cu 2.57 -0.67 -2.58; Cu 0.03 3.50 -1.26; Cu 0.02 1.02 3.77; Cu -1.24 -3.62 0.86; Cu 1.27 -3.62 0.86; Cu -1.25 3.94 0.86; Cu 1.28 3.94 0.86; Cu -3.79 -0.26 1.90; Cu -2.51 -2.33 2.55; Cu 0.03 -4.09 -1.25; Cu 3.83 -0.26 1.90; Cu 2.55 -2.33 2.55; Cu -3.77 -1.92 -0.76; Cu -1.24 -2.82 -3.12; Cu 1.29 -2.82 -3.12; Cu -2.49 3.47 -1.24; Cu -3.77 1.44 -1.93; Cu 2.55 3.47 -1.24; Cu 3.83 1.44 -1.93; Cu -1.25 0.59 -4.34; Cu 1.29 0.59 -4.34; Cu 0.02 2.69 -3.70; Cu -2.52 1.03 3.75; Cu 2.56 1.03 3.74; Cu -1.25 3.14 3.19; Cu -1.25 -1.09 4.35; Cu 1.28 -1.08 4.35; Cu 1.29 3.14 3.19; Cu 0.02 -1.54 -4.93; Cu -2.51 2.69 -3.71; Cu 2.56 2.69 -3.71; Cu -1.24 -4.43 3.19; Cu 1.27 -4.43 3.19; Cu -2.51 -1.53 -4.91; Cu 2.55 -1.53 -4.90; Cu -3.78 0.59 -4.33; Cu 3.82 0.60 -4.33; Cu -1.24 4.77 -3.09; Cu 1.29 4.77 -3.09; Cu 0.02 5.25 2.54; Cu 0.02 -5.68 1.36; Cu -1.22 5.66 -0.76; Cu -3.78 -1.08 4.32; Cu 3.81 -1.08 4.32; Cu 0.01 -3.18 4.97; Cu -1.25 2.29 5.54; Cu 1.28 2.29 5.54; Cu 0.01 0.18 6.13; Cu 0.02 -4.91 -3.70; Cu 0.02 1.86 -6.10; Cu -2.52 -3.18 4.95; Cu 2.54 -3.18 4.95; Cu -2.52 0.18 6.11; Cu 2.54 0.18 6.11; Cu 0.01 4.41 4.95; Cu -1.24 -3.64 -5.49; Cu 1.28 -3.64 -5.49; Cu -1.25 -0.24 -6.69; Cu 1.28 -0.24 -6.69; Cu -2.51 1.86 -6.10; Cu -1.24 3.95 -5.48; Cu 2.55 1.86 -6.10; Cu 1.28 3.95 -5.48; Cu -1.26 -1.91 6.73; Cu 1.28 -1.91 6.73; Cu 0.03 6.91 -2.57; Cu 0.04 -7.45 -0.23; Cu 0.02 -6.57 3.72; Cu 0.01 -2.38 -7.26; Cu -3.78 -0.25 -6.68; Cu 3.81 -0.25 -6.68; Cu -1.25 -5.30 5.53; Cu 1.28 -5.30 5.53; Cu 0.02 6.05 -4.89; Cu -2.51 -2.37 -7.26; Cu 2.54 -2.37 -7.26; Cu -1.26 1.44 7.89; Cu 1.27 1.44 7.89; Cu 0.01 3.57 7.31; Cu 0.01 -4.02 7.32; Cu 0.02 -5.72 -6.11; Cu -2.52 3.57 7.31; Cu 2.54 3.57 7.32; Cu 0.01 -0.66 8.52; Cu 0.01 1.04 -8.48; Cu -1.25 3.13 -7.88; Cu 1.28 3.12 -7.88; Cu -3.78 1.44 7.88; Cu 3.80 1.44 7.88; Cu -1.25 5.67 6.73; Cu 1.27 5.67 6.73; Cu -2.52 -0.65 8.51; Cu 2.54 -0.65 8.51; Cu -2.52 1.03 -8.48; Cu 2.54 1.03 -8.48; Cu 0.01 5.21 -7.25; Cu -1.26 -4.46 -7.89; Cu 1.28 -4.46 -7.89; Cu -1.26 -1.10 -9.01; Cu 1.27 -1.10 -9.01; Cu 0.01 -7.41 6.10; Cu -1.26 -2.75 9.11; Cu 1.27 -2.75 9.11; Cu -3.78 -1.10 -9.01; Cu 3.80 -1.10 -9.01; Cu 0.01 2.70 9.64; Cu 0.00 -3.21 -9.65; Cu -2.52 2.70 9.64; Cu 2.53 2.70 9.64; Cu -1.26 0.58 10.28; Cu 1.27 0.58 10.28; Cu -1.26 4.84 9.11; Cu 1.27 4.84 9.11; Cu 2.53 -3.21 -9.65; Cu -2.52 -3.21 -9.65; Cu 0.01 4.37 -9.65; Cu -1.26 2.32 -10.30; Cu 1.27 2.32 -10.30; Cu 0.01 -6.55 -8.48; Cu 0.00 -4.88 9.64; Cu 0.00 0.15 -10.81; Cu -3.79 0.58 10.28; Cu 0.01 6.93 8.51; Cu 3.80 0.58 10.28; Cu 0.00 -1.47 10.93; Cu -2.53 0.15 -10.81; Cu 2.53 0.15 -10.81; Cu -2.53 -1.47 10.93; Cu 2.53 -1.47 10.93; Cu -1.26 -1.90 -11.31; Cu 1.27 -1.90 -11.31; Cu -1.26 -5.26 -10.30; Cu 1.27 -5.26 -10.30; Cu -1.26 -3.64 11.44; Cu 1.27 -3.64 11.44; Cu 0.00 1.89 11.94; Cu -1.26 3.94 11.44; Cu 1.27 3.94 11.44; Cu -2.53 1.89 11.94; Cu 2.53 1.89 11.94; Cu 0.00 6.11 10.93; Cu -1.26 5.69 -11.31; Cu 1.27 5.69 -11.31; Cu 0.00 -7.44 -10.81; Cu 0.00 -5.69 11.94"}, "run_times": ["relaxations with the learned potential PET-MAD, which propose the guest's sites, 3 runs (108 to 160 atoms): 149 to 429 s each on 16 vCPUs (AMD EPYC, Intel Xeon).", "r²SCAN relaxation, 5 runs (108 to 160 atoms): 95 to 320 s each on 8 vCPUs (AMD EPYC).", "r²SCAN single point, with a search for lower electronic states, in the DFT code (108 atoms): 354 s on 16 vCPUs (AMD EPYC).", "r²SCAN single point, with a search for lower electronic states, in the DFT code, 7 runs (108 to 161 atoms): 31 to 87 s each on one H200.", "PBEsol stresses of the perfect crystal, for its lattice, in the DFT code (1 atoms): 4 s on 16 vCPUs (AMD EPYC).", "PBEsol single point, with a search for lower electronic states, in the DFT code, 2 runs (108 atoms): 428 to 451 s each on 8 vCPUs (AMD EPYC).", "RPBE stresses of the perfect crystal, for its lattice, in the DFT code (1 atoms): 5 s on 16 vCPUs (AMD EPYC).", "RPBE single point, with a search for lower electronic states, in the DFT code, 2 runs (108 atoms): 426 to 662 s each on 8 vCPUs (AMD EPYC).", "r²SCAN relaxation, 6 runs (160 to 161 atoms): 11 to 27 s each on one H100.", "r²SCAN relaxation, 9 runs (160 to 161 atoms): 11 to 20 s each on one H200.", "r²SCAN single point, with a search for lower electronic states, in the DFT code, 5 runs (160 to 161 atoms): 53 to 73 s each on one H100.", "PBEsol single point, with a search for lower electronic states, in the DFT code, 3 runs (160 atoms): 28 to 33 s each on one H100.", "RPBE single point, with a search for lower electronic states, in the DFT code, 4 runs (160 to 161 atoms): 26 to 35 s each on one H200.", "PBEsol single point, with a search for lower electronic states, in the DFT code, 2 runs (160 to 161 atoms): 32 to 35 s each on one H200.", "RPBE single point, with a search for lower electronic states, in the DFT code (160 atoms): 41 s on one H100."]}